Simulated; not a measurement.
{"formula": "Ru2Sn3", "space_group": "Pcca", "property": "orbital make-up of the electronic states", "method": {"name": "r²SCAN, with Löwdin's projections of the states", "program": "our DFT code", "known_error": "In our tests on 61 crystals, our DFT code and VASP agreed within 0.05 eV on a centre and 1 point on a share nine times in ten, but another choice of orbitals often changes a share by 10 to 60% of itself, and typically moves a centre by 0.1 eV, or by 0.3 for an early metal's d and 0.7 for a metal's p."}, "notes": ["Our DFT code projects the states on free atoms' orbitals, made orthogonal by Löwdin's method, and our own script averages over energy, so counts and shares are approximate.", "A shell's centre is the mean energy of the middle 80% of its filled states, over all its element's atoms, and its marks are the means around their 10% and 90% points. Its count includes its share of the bonds, so a formally empty shell has one too.", "Energies are from the Fermi level, and states are counted down to −12 eV, or −17 for Sn 5s and Sn 5p. A shell may have gaps between its marks, so its centre is a mean and needn't be a level. Weight in a distant band can pull a mark far out, and the centre too.", "Densities of states are of both spins, and are converged to about 5%, except beside narrow peaks and in dips. Those at the Fermi level are averaged over about 0.1 eV, so beside a steep edge they take in its tail.", "The rest of the states lies in shells that aren't named, such as most elements' outer s, or in no orbital, as between the atoms. Most metals' empty p shells aren't projected on, so their neighbours' counts and shares take in part of that weight.", "These states are calculated without spin–orbit coupling, which would split Sn 5p."], "caution": "The crystal's structure or ground state is in some doubt; see the notes after the results.", "values": {"filled_shells": {"Ru 4d": {"electrons_per_atom": 7.6, "centre_eV": -2.52, "lower_mark_eV": -4.9, "upper_mark_eV": -1.1}, "Sn 5s": {"electrons_per_atom": 1.4, "centre_eV": -7.86, "lower_mark_eV": -10.3, "upper_mark_eV": -3.5}, "Sn 5p": {"electrons_per_atom": 2.4, "centre_eV": -3.86, "lower_mark_eV": -8.2, "upper_mark_eV": -1.5}}, "states_at_the_fermi_level_per_eV_per_atom": null, "mean_states_per_eV_per_atom_in_ranges_from_the_fermi_level": {"−1.5 to 0 eV": 0.53, "−0.3 to 0 eV": 0.01, "0 to 0.3 eV": 0.25, "0 to 1.5 eV": 0.51}, "shares_at_the_fermi_level_percent": {"Ru 4d": 77, "Sn 5p": 16, "Sn 5s": 4, "the rest": 2}, "states_at_the_fermi_level_per_eV_per_atom_of_its_element": null}, "structure": {"cell": {"a": 6.187, "b": 6.203, "c": 9.974}, "sites": [["Ru", "4d", 0.25, 0, 0.0631], ["Ru", "4e", 0.25, 0.5, 0.1888], ["Sn", "4c", 0, 0.1552, 0.25], ["Sn", "8f", 0.0838, 0.3023, 0.9175]], "relaxed_in": "r²SCAN", "starting_structure": "a guess, made by putting other elements into another crystal's structure, and relaxing or resizing it with learned potentials"}, "ground_state": {"method": "r²SCAN", "program": "our DFT code", "energy_above_hull_meV_per_atom": 0, "magnetic_order": "none"}, "notes_on_the_results": {"notes": ["No value is given for the states at the Fermi level, since the states vary too steeply with energy there for an average to describe them.", "Within 1.5 eV of the Fermi level the density of states, per eV and atom and averaged over about 0.1 eV, is highest (1.38) at −1.15 eV. It stays above half of that from −1.48 to −0.88 eV. Within 1.5 eV of the Fermi level it is lowest (0.012) at −0.15 eV.", "The remaining notes are on the crystal's structure and ground state.", "The ground state's bands, in r²SCAN, touch or overlap only slightly, and that functional can close a real gap."]}, "run_times": {"this_property": ["Our DFT code, r²SCAN single point with density of states (20 atoms, 144 k-points, 847-point k-mesh for the density of states): 1.8 min on 16 vCPUs (Intel Xeon)."]}}